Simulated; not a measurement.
{"what": "One Cl atom of 5 eV hits amorphous SiO₂ with 1.4 free OH per nm², along the normal, as an ion from a plasma would", "aimed_at": "a point 0.1 Å from the highest Si atom", "series": "Other records change one of the energy, the projectile, the angle, the aim and the surface.", "method": "Born–Oppenheimer dynamics on r²SCAN forces from plane-wave PAW DFT in VASP, at a cutoff of 400 eV, with the PAW files O_GW_new, Si_GW, H_GW and Cl_h, the Γ point, Gaussian smearing of 0.08 eV and no dipole correction. Our script moved the atoms by velocity Verlet, with a varying time step. The slab was relaxed in r²SCAN, to forces of 0.12 eV/Å, and starts at rest, with no thermal or zero-point motion. The Cl arrives as a neutral atom with 5 eV far from the surface, and stands for an ion that has been neutralised on its way in. It starts spin-polarised, and the total spin is free to change. The atoms at the slab's back are on weak springs, with friction and a mass of at least 16 daltons, so that they take up the shock as a deep solid would. Atoms over 6.8 Å to the side of the first contact have a weaker friction, which takes up what would have spread sideways, unless the projectile has touched them or they're off their sites. Spin-polarised states are tried as atoms come loose. They're also tried every 70 steps while a bond is broken. From 393 fs on, up to 32 more trials come every four steps while a recoil of B, C, N, O, S, Se, Mo or W that has been torn from its bonds has no moment, or has come back with a high spin (when a lower one is tried), and up to 20 of them every ten steps while a bond is broken and there's no spin. A torn recoil counts as loose. If a trial's state is lower, and the atom or group that gains the moment is loose, that gets the difference back as motion, having been pulled back by too high a state. Otherwise the difference is lost. Whatever comes clear of the slab is taken out of the cell, and its energy is corrected for the rest of its way by calculating it and the slab apart. The run ends 60 fs after the last atom had 1 eV or was on its way out, or at a limit of time or steps. It goes on for up to 510 fs after the hardest collision while a halogen, or a projectile heavier than He, is driven in and most of the energy is potential, since it may then rebound. If a bond has changed, an atom other than H is over 2 Å from its place, or the slab has gained or lost an atom, it's then relaxed with its back held, which is a sudden quench.", "surface": "The slab was cut from a glass that the learned potential PET-MAD-S 1.6 quenched from the melt, and that r²SCAN+rVV10 relaxed to zero stress. Its lower part is held, and the cut bonds there are capped with H or OH. That potential chose which silanols to condense, and annealed the top, and r²SCAN+rVV10 then chose among several forms. This is one patch of 1.5 nm² of one glass, whose sites differ from each other and from other patches'. It has strained small rings, and hollows about 5 Å deep. Its two silanols are a vicinal pair, with no hydrogen bond. One top Si is strongly flattened, and may be unusually reactive. For this impact it was repeated sideways, to 2 times the area. The cell is Si₅₈O₁₁₆H₁₆, over 290 Å², and 10.0 Å thick. Here only 38 atoms count as its back, and the rest are free.", "known_errors": "This is one trajectory, and no yield or mean. The first collision changes smoothly with the aim and the energy, but what leaves and what damage stays can change wholly with a shift of a few tenths of an Å, as a real surface's vibrations would bring. The surface is undamaged, where one under a plasma is soon disordered. The electrons stay in their ground state, so an ion's neutralisation energy and any heating of the electrons are left out. The usual cells' sizes and frictions were tested with the learned potential NEP89 and a ZBL repulsion, on 780 impacts of Ar at 25 to 75 eV on 13 surfaces, against cells of about 800 to 1,500 atoms, which for the amorphous ones were wider but no deeper. The projectile's fate was the same in 97%, and the energy that it kept differed by a mean 0.4% of the impact's. Where either cell lost an atom off its top, both lost as many in about 70%. The counts of broken bonds differed by 28% of their mean. This sort of impact hasn't been checked against measurements.", "doubts": ["Some of these results are doubtful; see the notes after them."], "depths": "Depths count down from the host's top, which is the highest atom of its own elements in the slab at rest, outside any loose molecule, and are negative above that. Bonds are judged by distance.", "first_atoms_near_the_line_of_flight_in_r²SCAN": [{"atom": "O", "depth_Å": 0.0, "off_the_line_by_Å": 1.28, "bonded_to": "1 Si and 1 H", "its_shortest_bond_Å": 0.97, "Bader_charge_e": -1.51}, {"atom": "H", "depth_Å": -0.15, "off_the_line_by_Å": 1.96, "bonded_to": "1 O", "its_shortest_bond_Å": 0.97, "Bader_charge_e": 0.72}, {"atom": "Si", "depth_Å": 0.97, "off_the_line_by_Å": 0.1, "bonded_to": "4 O", "its_shortest_bond_Å": 1.62, "Bader_charge_e": 3.21}, {"atom": "O", "depth_Å": 0.55, "off_the_line_by_Å": 1.53, "bonded_to": "2 Si", "its_shortest_bond_Å": 1.66, "Bader_charge_e": -1.6}], "outcome_in_r²SCAN": "The Cl is reflected, and keeps 0.13 eV (2.7% of its energy). Nothing else leaves within 477 fs. No bond is left broken or new.", "the_trajectory_in_r²SCAN": {"fs": 477, "steps": 318, "the_projectile's_greatest_depth_Å": -0.78, "its_closest_approaches_Å": {"H": 2.19, "O": 1.94, "Si": 1.9}, "what_came_clear": [{"what": "Cl", "through": "the top", "clear_after_fs": 417, "kinetic_energy_far_away_eV": 0.13, "degrees_from_the_normal": 48, "turned_by_degrees": 132, "cost_of_the_rest_of_its_way_when_taken_out_eV": 0.04}], "greatest_kinetic_energy_of_one_of_the_slab's_atoms_eV": {"O": {"in_the_trajectory": 1.57, "from_a_head-on_collision_of_two_free_atoms": 4.29}, "Si": {"in_the_trajectory": 0.64, "from_a_head-on_collision_of_two_free_atoms": 4.93}, "H": {"in_the_trajectory": 0.2, "from_a_head-on_collision_of_two_free_atoms": 0.54}}, "where_the_energy_is_at_the_end_eV": {"the_motion_of_all_that_left": 0.13, "the_motion_of_all_that_stayed": 1.51, "potential_energy": 1.22, "taken_up_by_friction": 2.43, "lost_in_changes_of_electronic_state": 0.0, "lost_by_the_total's_error": -0.29}, "some_steps": {"columns": ["fs", "the projectile's depth, Å", "its kinetic energy, eV", "its nearest atom, Å", "the slab's kinetic energy, eV", "the potential energy, eV"], "rows": [[1.3, -3.09, 5.09, "O 3.34", 0.0, -0.09], [13.3, -2.45, 5.24, "O 2.76", 0.01, -0.21], [25.3, -1.81, 4.97, "O 2.21", 0.03, 0.07], [38.8, -1.2, 2.44, "O 1.95", 0.93, 1.71], [50.8, -0.9, 0.42, "Si 1.91", 2.15, 2.5], [77.8, -1.07, 0.37, "Si 2.28", 1.66, 3.03], [118.3, -1.13, 0.39, "Si 2.40", 1.9, 2.76], [158.6, -0.78, 0.2, "O 2.17", 2.48, 2.24], [239.6, -1.54, 0.34, "H 2.60", 2.4, 1.85], [280.1, -1.99, 0.37, "H 2.44", 2.19, 1.78], [320.6, -2.43, 0.3, "H 2.66", 2.21, 1.54], [401.6, -3.14, 0.19, "H 2.87", 1.68, 1.48], [442.1, null, null, null, 1.64, 1.31]]}}, "the_hardest_collision": {"about": "The step with the greatest force on the projectile, before anything had left. Its potential energy counts from the slab at rest and the projectile far away, and is a single point in each method on r²SCAN's structures.", "fs": 50.8, "depth_Å": -0.9, "nearest_atom": "Si", "distance_Å": 1.91, "r²SCAN_force_eV_per_Å": 8.2, "the_projectile's_kinetic_energy_eV": 0.42, "potential_energy_eV": {"r²SCAN": 2.5, "r²SCAN+rVV10": 2.39, "PBEsol": 2.06, "RPBE": 2.88}, "the_methods'_spread": "0.82 eV, which is 16% of the impact's energy"}, "starting_structure": {"about": "36 atoms at and beneath the first contact, relaxed in r²SCAN. All places are in Cartesian Å, with x and y from the aim, and z from the host's top. The line of flight crosses x = y = 0 at z = -0.97.", "cell": [[11.864, 12.041, 0.0], [-12.232, 12.041, 0.0], [0.0, 0.0, 24.0]], "r²SCAN_gap_on_these_k-points_eV": 5.86, "atoms": ["H 0.15 -1.95 0.15", "O 0.62 -1.12 0.00", "O -4.28 0.32 -0.36", "H -4.22 1.28 -0.50", "O 0.68 1.37 -0.55", "O -3.68 -2.16 -0.64", "O -2.69 -4.56 -0.69", "O -1.71 -0.21 -0.81", "Si -0.09 -0.03 -0.97", "O 3.04 3.17 -1.00", "Si -3.26 -0.65 -1.16", "Si -3.99 -3.67 -1.21", "Si 1.74 2.24 -1.49", "O -1.26 5.05 -1.60", "Si 4.15 4.06 -1.87", "O 0.74 3.30 -2.20", "O 2.42 1.05 -2.39", "O 0.22 -0.27 -2.58", "O -1.36 -4.80 -2.70", "Si -0.22 4.47 -2.77", "O -3.43 -0.49 -2.79", "O -4.22 -3.36 -2.79", "Si 1.68 -0.12 -3.28", "O 2.29 -1.66 -3.39", "O 2.58 -4.38 -3.60", "Si -3.84 0.62 -3.90", "O -1.13 3.86 -3.97", "O -2.63 1.71 -3.98", "Si -1.08 -4.12 -4.14", "O 0.27 -3.23 -4.16", "Si 1.88 -3.02 -4.22", "O 4.42 0.78 -4.38", "Si -2.53 3.24 -4.48", "O -2.35 -3.16 -4.55", "O 1.80 0.52 -4.79", "Si 3.24 0.75 -5.52"]}, "notes_on_the_results": {"doubts": ["The total energy rose by up to 0.30 eV (6% of the impact's energy)."]}, "run_times": ["r²SCAN relaxation in VASP, 2 runs (190 atoms): 3,736 to 6,048 s each on 32 vCPUs (Intel Xeon).", "single points of a free atom or molecule in VASP, in several spin states (r²SCAN) (1 atoms): 28 s on 16 vCPUs (AMD EPYC).", "a leg of a r²SCAN trajectory in VASP, 13 runs (191 atoms): 2,596 to 8,632 s each on 32 vCPUs (AMD EPYC, Intel Xeon).", "single points in VASP (r²SCAN, r²SCAN+rVV10, PBEsol, RPBE), 2 runs (190 to 191 atoms): 674 to 1,183 s each on 32 vCPUs (AMD EPYC, Intel Xeon).", "single points of a free atom or molecule in VASP, in several spin states (r²SCAN, r²SCAN+rVV10, PBEsol, RPBE) (1 atoms): 68 s on 16 vCPUs (AMD EPYC).", "r²SCAN single point in VASP, with Bader's charges by critic2 (190 atoms): 335 s on 32 vCPUs (AMD EPYC).", "single points in VASP, with no result as it ran out of memory: 410 s on 32 vCPUs (AMD EPYC).", "single points in VASP (r²SCAN, HSE06) (191 atoms): 500 s on 60 vCPUs (Intel Xeon).", "single points in VASP (r²SCAN, HSE06) (190 atoms): 2,367 s on 32 vCPUs (AMD EPYC).", "single points of a free atom or molecule in VASP, in several spin states (r²SCAN, HSE06) (1 atoms): 41 s on 16 vCPUs (Intel Xeon)."]}